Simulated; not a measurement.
{"formula": "Zn3PAt3", "space_group": "Pm", "property": "relaxed structure and formation energy", "method": {"name": "r²SCAN+rVV10", "program": "our DFT code", "known_error": "On compounds with a large volume per atom in our tests, it missed measured formation enthalpies by 0.06 eV per atom and volumes by 1.7% on average."}, "notes": ["A learned potential took the relaxation's first steps, and DFT finished it. No distortion of lower symmetry was looked for, except any that an order of spins or orbitals brings, so the crystal may be unstable against one.", "The values with spin–orbit coupling rest on a further run, with no atom moved. All the others leave it out. In our tests on six compounds, our DFT code and VASP differed by 0.01 eV per atom on average in the coupling's effect on the formation energy.", "The hull is built from a list of measured and predicted phases of these elements, in the same method. Most of those were relaxed by a learned potential and then loosely by DFT, which in a few left the potential's cell as it was.", "A label such as Zn1 counts that element's sites, in the structure's order.", "Our list of phases has no other structure of this formula, so none was compared.", "Nearly all the compounds of At from which the hull is built are copies of like elements' compounds, so a missing competing phase is likelier than usual.", "Spin–orbit coupling, left out unless a result names it, is strong in At. In our r²SCAN tests it raised four astatides' formation energies by 0.2 eV per At atom, lowered KAtF₄'s by as much, and narrowed the astatides' gaps by up to 0.9 eV.", "Astatine has no stable isotope, so this crystal is radioactive.", "The gap in r²SCAN+rVV10 is typically 20 to 30% too narrow, by our tests.", "With spin–orbit coupling a gap in r²SCAN+rVV10 is usually too narrow, so it needn't be nearer the real one than the gap without."], "values": {"formation_energy_eV_per_atom": -0.391, "energy_above_hull_meV_per_atom": 4, "band_gap_eV": 1.67, "gap_is_direct": true, "least_direct_gap_eV": 1.67, "density_g_per_cm3": 6.55, "volume_Å3_per_atom": 31.02, "magnetic_order": "none", "formation_energy_with_spin_orbit_eV_per_atom": -0.311, "band_gap_with_spin_orbit_eV": 0.96, "least_direct_gap_with_spin_orbit_eV": 0.96, "dimensions_of_bonding": 3, "is_polar": true, "nearest_neighbours_Å": {"Zn–P": 2.29, "Zn–At": 2.69}, "neighbours": {"Zn1 and Zn2": "1 P at 2.29 to 2.30 Å and 3 At at 2.69 to 2.82 Å [ZnPAt₃ tetrahedron, angles 95 to 122°]", "Zn3": "2 P at 2.32 Å (128° apart) and 2 At at 2.88 and 2.98 Å [ZnP₂At₂ tetrahedron, angles 95 to 128°]", "P": "4 Zn (1 at 2.29, 1 at 2.30 and 2 at 2.32 Å)", "At1": "2 Zn at 2.69 and 2.71 Å (106° apart)", "At2": "3 Zn (2 at 2.82 and 1 at 2.98 Å)", "At3": "3 Zn (2 at 2.82 and 1 at 2.88 Å)"}, "shortest_distances_of_other_pairs_Å": {"Zn–Zn": 3.58}, "lowest_mixture_of_other_formulas": [{"formula": "Zn2PAt", "space_group": "I-42d", "share_of_atoms": 0.571, "formation_energy_eV_per_atom": -0.345, "structure_is_by_analogy": true}, {"formula": "ZnAt2", "space_group": "I4_1/acd", "share_of_atoms": 0.429, "formation_energy_eV_per_atom": -0.46, "structure_is_by_analogy": true}], "energy_above_that_mixture_meV_per_atom": 4}, "structure": {"cell": {"a": 7.001, "b": 4.17, "c": 7.437, "beta": 90.14}, "sites": [["Zn", "1a", 0, 0, 0], ["Zn", "1a", 0.4478, 0, 0.7413], ["Zn", "1b", 0.0283, 0.5, 0.6092], ["P", "1a", 0.1205, 0, 0.7136], ["At", "1a", 0.62, 0, 0.0656], ["At", "1b", 0.1342, 0.5, 0.221], ["At", "1b", 0.6224, 0.5, 0.547]], "relaxed_in": "r²SCAN+rVV10", "before_relaxation": {"source": "a guess, made by putting other elements into another crystal's structure, with its cell estimated from like compounds, by learned potentials and a fit to DFT's volumes", "space_group": "Pm", "cell": {"a": 7.056, "b": 4.208, "c": 7.501, "beta": 90.26}, "sites": [["Zn", "1a", 0, 0, 0], ["Zn", "1a", 0.4418, 0, 0.7392], ["Zn", "1b", 0.0266, 0.5, 0.6029], ["P", "1a", 0.1151, 0, 0.7126], ["At", "1a", 0.6191, 0, 0.0636], ["At", "1b", 0.1291, 0.5, 0.2217], ["At", "1b", 0.6213, 0.5, 0.5521]]}}, "notes_on_the_results": {"notes": ["The formation energy is relative to hcp Zn, black P (measured enthalpies usually start from red P or else from white P, which lies higher) and solid At₂ (a calculated form, as the solid has never been made).", "The relaxed crystal is itself among the listed phases, one built by analogy with a form of Cd₃PI₃.", "No moments survive from a start with parallel spins.", "The band gap is direct, at Γ."]}, "run_times": {"relaxation_and_ground_state": ["The learned potential PET-MAD, first guess at the structure, which DFT may not use (7 atoms): 10 s on 4 vCPUs (AMD EPYC).", "Our DFT code, r²SCAN+rVV10 single point, 3 runs (7 atoms): from 21 s (32 k-points) to 58 s (192 k-points) on 4 vCPUs (Intel Xeon), summing to 2.1 min.", "Our DFT code, r²SCAN+rVV10 relaxation (7 atoms, 48 k-points, 12 steps): 3.9 min on 4 vCPUs (Intel Xeon).", "Our DFT code, r²SCAN+rVV10 single point with band energies (7 atoms, 48 k-points, bands at 92 k-points): 13 s on 16 vCPUs (Intel Xeon).", "Our DFT code, r²SCAN+rVV10 single point with band energies (7 atoms, 48 k-points, bands at 5 k-points): 27 s on 4 vCPUs (Intel Xeon).", "Our DFT code, r²SCAN+rVV10+SOC single point with band energies, 2 runs (7 atoms, 32 k-points): 40 s (bands at 11 k-points) and 3.6 min (with a search for the band edges over many further k-points) on 16 vCPUs (Intel Xeon).", "Together these used 98 vCPU-minutes."]}}